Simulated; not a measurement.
{"series": "Pairs of Sc on a site of Mg with a defect on a site of O in rock-salt MgO, at the charge +1", "what_changes": "the partner", "about": "These values are gathered from the members' own records, and the series may have further members that aren't given here. A pair of members is compared in the methods that have both. The methods disagree on it if two put it in opposite orders, each by more than any stated margin, and it's otherwise too close to tell if one is within that margin. Signs are counted likewise. A percentage is null where the mean size is within the margin. Agreement between methods doesn't show that they're right.", "quantities": [{"quantity": "the relaxation volume with the Fermi level tied to the conduction band's edge, in Å³", "methods_and_checks": ["Plane-wave PAW DFT, from supercells' stresses, with each method on its own lattice. Against measurements, and as a share of their mean size, HSE06 missed the volumes of 12 dopants in Si, Ge, GaAs and diamond by 20% on average, the pressure shifts of 16 levels in Si, Ge, GaAs and InP by 19%, and the traceless dipoles of 6 defects in Si and diamond by 26%, with every clear sign right. Most of those levels' shifts are largely the band's own. No other host was checked, and so no oxide or nitride."], "members": [{"member": "F on a site of O", "HSE06": 18.5, "DD-r²SCAN": 18.5, "r²SCAN": 18.0}, {"member": "N on a site of O", "HSE06": 17.7, "DD-r²SCAN": 18.1, "r²SCAN": 17.4}, {"member": "a vacancy of O", "HSE06": 16.5, "DD-r²SCAN": 16.6, "r²SCAN": 16.2}], "agreement": {"margin": 0.7, "all methods": {"on_each_member's_sign": {"agree": 3, "disagree": 0}, "on_each_pair's_order": {"agree": 2, "disagree": 0, "too_close_to_tell": 1}}, "DD-r²SCAN against HSE06": {"on_each_member's_sign": {"agree": 3, "disagree": 0}, "on_each_pair's_order": {"agree": 2, "disagree": 0, "too_close_to_tell": 1}, "mean_difference": 0.167, "mean_absolute_difference_as_percent_of_the_mean_size": 0.9, "mean_absolute_difference_in_changes_between_members_as_percent_of_their_mean_size": 20.0}, "r²SCAN against HSE06": {"on_each_member's_sign": {"agree": 3, "disagree": 0}, "on_each_pair's_order": {"agree": 2, "disagree": 0, "too_close_to_tell": 1}, "mean_difference": -0.367, "mean_absolute_difference_as_percent_of_the_mean_size": 2.1, "mean_absolute_difference_in_changes_between_members_as_percent_of_their_mean_size": 10.0}}}]}